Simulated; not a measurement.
{"title": "Ordered monolayers of R–COOH (R = octyl) on bare rutile GeO₂(110)", "method": "Plane-wave PAW DFT in VASP 6.6.1, at 0 K with no vibrations. rev-vdW-DF2 relaxed the structures, and r²SCAN+rVV10, optB88-vdW and BEEF-vdW are single points on those. The three vdW-DFs use VASP's recommended PAW datasets at 500 eV, and r²SCAN+rVV10 harder ones at 600 eV. The single points have real-space projectors, a dipole correction and on a metal a finer mesh of k-points than the relaxations. Smearing is Gaussian, of 0.15 eV on a metal and otherwise 0.03, and energies are extrapolated to none. At each density, rigid molecules with extended chains were packed from random starts, the learned potential PET-MAD-S with D3 relaxed and varied the best of those, and DFT relaxed the lowest few. The free molecule is the lowest of up to four conformers, with its chain extended. A second search on the potential began from the lowest arrangements of the heads and their protons that it had found with ethyl tails.", "known_errors": "This kind of calculation missed our marks against measured monolayers, each of which was compared at its measured density, or else at the one with the lowest energy per molecule. For 33 layers the change of work function was off by 0.5 to 0.6 eV (69 to 87%, by the functional), mostly too negative, which is about as poor as guessing one value. Only 8 of those were measured from a clean face, and there rev-vdW-DF2 was off by 0.4 eV (56%). The tilts of 22 were off by 23° (109%), mostly too large. The thicknesses of 13 were off by 18%, and the densities of 18 by 19%, both mostly too small. The energies are unchecked. A second, harder search of 55 random layers found a packing over 0.1 eV lower for 3 of them, by up to 0.3 eV (16%). It moved their changes of work function, which depend strongly on the packing, by about 0.14 eV (12%) on average, and by up to 1.6 eV. Finer k-points moved 16 layers' energies by at most 0.02 eV (0.3% on average). The layer is a perfect crystal with at most three molecules in its cell, on a flat face. So small a cell can space the heads unevenly, which overstates a layer's crowding. A real layer has disordered chains, domains and pinholes, and may rebuild the face, as thiolates do on Cu, Ag and Au by binding adatoms. The search started from the stated form of the head, with acidic protons free to move, so another form may be lower. No barrier to forming the layer, or to its falling apart, was calculated. The energies leave out the entropy that a gas loses on binding, and any solvent, so they don't by themselves say which density forms. ", "face": {"name": "bare rutile GeO₂(110)", "made": "The slab was cut from the bulk crystal, with 4 trilayers, of which the lowest 2 are held. Its back is bare and relaxed. It keeps the lattice constants of r²SCAN+rVV10, and was relaxed again in each layer's own cell.", "caveat": "Binding on this face changes with the number of layers. On the bare slab, split water is bound about 0.1 eV (7%) more weakly than with five or six."}, "molecule": {"formula": "C₉H₁₈O₂", "smiles": "OC(=O)CCCCCCCC", "R": "octyl"}, "equation": "R–COOH → RCOO* + H*", "notation": "* marks what is on the face, and a negative energy is downhill from the clean face and the gas. The H* is on one of the face's anions. A tilt is from the face's normal, and the thickness runs from the clean face's highest atom to each molecule's highest, both other than H, and is averaged over the cell's molecules. The change of work function is that of the vacuum level over the face, against that under the slab. It leaves out band bending.", "layers": [{"molecules_per_nm²": 4.2, "area_per_molecule_Å²": 23.8, "molecules_in_the_cell": 3, "k_points": "2×2", "energy_of_the_equation_per_molecule_eV": {"rev-vdW-DF2": -2.34, "r²SCAN+rVV10": -2.64, "optB88-vdW": -2.72, "BEEF-vdW": -1.62}, "energy_per_area_in_rev-vdW-DF2_eV_per_nm²": -9.8, "change_of_work_function_eV": {"rev-vdW-DF2": -2.49, "r²SCAN+rVV10": -2.55, "optB88-vdW": -2.48, "BEEF-vdW": -2.43}, "tilt_of_each_tail_degrees": [48, 47, 48], "thickness_Å": 8.5, "gauche_bonds_within_the_cell's_tails": 0, "each_molecule's_bonds_to_the_face_Å": ["O–Ge 1.99", "O–Ge 2.07", "O–Ge 1.99, O–Ge 2.00"], "packings_relaxed_with_the_potential": 473, "DFT's_other_packings_above_it_eV_per_molecule": [0.05, 0.07, 0.1, 0.15], "notes_on_the_results": {"doubts": ["Protons moved as it relaxed. In each cell the molecules have given 2 to the face, where by the equation they give 3. The values are of the relaxed structure."]}}, {"molecules_per_nm²": 3.74, "area_per_molecule_Å²": 26.8, "molecules_in_the_cell": 2, "k_points": "2×3", "energy_of_the_equation_per_molecule_eV": {"rev-vdW-DF2": -2.52, "r²SCAN+rVV10": -2.83, "optB88-vdW": -2.89, "BEEF-vdW": -1.99}, "energy_per_area_in_rev-vdW-DF2_eV_per_nm²": -9.4, "change_of_work_function_eV": {"rev-vdW-DF2": -2.5, "r²SCAN+rVV10": -2.57, "optB88-vdW": -2.5, "BEEF-vdW": -2.44}, "tilt_of_each_tail_degrees": [49, 50], "thickness_Å": 8.2, "gauche_bonds_within_the_cell's_tails": 0, "each_molecule's_bonds_to_the_face_Å": ["O–Ge 1.99, O–Ge 2.00", "O–Ge 2.05"], "packings_relaxed_with_the_potential": 479, "DFT's_other_packings_above_it_eV_per_molecule": [0.01, 0.17]}, {"molecules_per_nm²": 2.8, "area_per_molecule_Å²": 35.7, "molecules_in_the_cell": 1, "k_points": "3×3", "energy_of_the_equation_per_molecule_eV": {"rev-vdW-DF2": -2.52, "r²SCAN+rVV10": -2.91, "optB88-vdW": -2.86, "BEEF-vdW": -1.99}, "energy_per_area_in_rev-vdW-DF2_eV_per_nm²": -7.1, "change_of_work_function_eV": {"rev-vdW-DF2": -2.6, "r²SCAN+rVV10": -2.69, "optB88-vdW": -2.6, "BEEF-vdW": -2.54}, "tilt_of_each_tail_degrees": [63], "thickness_Å": 7.0, "gauche_bonds_within_the_cell's_tails": 0, "each_molecule's_bonds_to_the_face_Å": ["O–Ge 1.97, O–Ge 2.06"], "packings_relaxed_with_the_potential": 234, "DFT's_other_packings_above_it_eV_per_molecule": [0.02, 0.02]}], "between_the_densities": {"molecules_per_nm²_with_the_lowest_energy_per_molecule": {"rev-vdW-DF2": 3.74, "r²SCAN+rVV10": 2.8, "optB88-vdW": 3.74, "BEEF-vdW": 3.74}, "one_density_is_within_0.05_eV_of_the_lowest_in_every_method": true, "energy_of_each_added_molecule_eV": {"from 2.80 to 3.74 per nm²": {"rev-vdW-DF2": -2.5, "r²SCAN+rVV10": -2.6, "optB88-vdW": -3.0, "BEEF-vdW": -2.0}, "from 3.74 to 4.20 per nm²": {"rev-vdW-DF2": -0.8, "r²SCAN+rVV10": -1.1, "optB88-vdW": -1.3, "BEEF-vdW": 1.4}}, "note": "An added molecule's energy is a small difference between two layers, which magnifies their errors several times."}, "structure_of_one_layer": {"molecules_per_nm²": 4.2, "cell_Å": [[1.008, 8.402, 0.0], [-8.294, 1.68, 0.0], [0.0, 0.0, 42.0]], "atoms_Å": ["O -5.47 7.56 1.00 held", "Ge -3.64 5.04 2.46 held", "Ge -4.30 8.40 2.07 held", "O -3.16 6.82 2.16 held", "O -6.46 1.58 2.16 held", "O -5.47 7.56 3.44 held", "O -3.65 5.04 4.26 held", "Ge -5.47 7.56 5.28 held", "Ge -4.81 4.20 5.51 held", "O -5.02 9.39 5.39 held", "O -3.59 7.41 5.39 held", "O -3.65 5.04 6.68 held", "O -5.48 7.58 7.29", "Ge -3.65 5.05 8.63", "Ge -4.31 8.41 8.51", "O -3.19 6.87 8.54", "O -6.43 1.55 8.60", "O -5.45 7.56 9.76", "O -3.65 5.09 10.49", "Ge -5.50 7.58 11.67", "Ge -4.79 4.27 11.77", "O -5.06 9.41 11.68", "O -3.63 7.49 11.87", "O -3.69 5.08 12.97", "O 0.50 4.20 1.00 held", "Ge -5.97 3.36 2.46 held", "Ge -6.63 6.72 2.07 held", "O -5.48 5.14 2.16 held", "O 0.52 6.62 2.16 held", "O 0.50 4.20 3.44 held", "O -5.97 3.36 4.26 held", "Ge 0.50 4.20 5.28 held", "Ge -7.13 2.52 5.51 held", "O -7.34 7.71 5.39 held", "O -5.92 5.73 5.39 held", "O -5.97 3.36 6.68 held", "O 0.49 4.21 7.29", "Ge -5.98 3.37 8.64", "Ge -6.63 6.73 8.51", "O -5.52 5.18 8.55", "O 0.54 6.59 8.60", "O 0.49 4.19 9.75", "O -5.99 3.40 10.54", "Ge 0.49 4.25 11.65", "Ge -7.17 2.54 11.73", "O -7.37 7.75 11.58", "O -5.95 5.76 11.64", "O -5.98 3.37 13.02", "O -4.15 0.84 1.00 held", "Ge -1.32 6.72 2.46 held", "Ge -2.99 1.68 2.07 held", "O -0.83 8.50 2.16 held", "O -4.13 3.26 2.16 held", "O -3.14 9.24 3.44 held", "O -1.32 6.72 4.26 held", "Ge -3.14 9.24 5.28 held", "Ge -2.48 5.88 5.51 held", "O -3.70 2.67 5.39 held", "O -2.27 0.69 5.39 held", "O -1.32 6.72 6.68 held", "O -4.16 0.86 7.31", "Ge -1.33 6.73 8.64", "Ge -2.99 1.69 8.54", "O -0.87 8.54 8.56", "O -4.11 3.23 8.59", "O -4.14 0.83 9.79", "O -1.40 6.78 10.55", "Ge -4.19 0.89 11.69", "Ge -2.54 5.89 11.82", "O -3.72 2.69 11.69", "O -2.32 0.74 11.88", "O -1.29 6.71 13.01", "O -1.82 2.52 1.00 held", "Ge -0.00 -0.00 2.46 held", "Ge -0.66 3.36 2.07 held", "O -7.81 3.46 2.16 held", "O -1.81 4.94 2.16 held", "O -1.82 2.52 3.44 held", "O -0.00 -0.00 4.26 held", "Ge -1.82 2.52 5.28 held", "Ge -0.16 7.56 5.51 held", "O -1.38 4.35 5.39 held", "O 0.05 2.37 5.39 held", "O 1.01 8.40 6.68 held", "O -1.84 2.53 7.31", "Ge -0.01 0.01 8.61", "Ge -0.67 3.37 8.51", "O -7.84 3.51 8.55", "O -1.78 4.91 8.58", "O -1.81 2.51 9.80", "O -0.07 0.08 10.49", "Ge -1.85 2.57 11.73", "Ge -0.18 7.59 11.74", "O -1.36 4.38 11.73", "O 0.04 2.43 11.84", "O 0.01 -0.01 12.95", "O 0.54 9.86 14.79", "C -0.33 10.80 14.73", "O -0.97 11.18 13.71", "C -0.66 11.43 16.06", "C -1.21 12.86 16.08", "C -1.53 13.21 17.53", "C -2.05 14.61 17.79", "C -2.34 14.83 19.28", "C -2.87 16.21 19.64", "C -3.14 16.37 21.14", "C -3.69 17.75 21.50", "H -1.39 10.75 16.53", "H 0.24 11.35 16.69", "H -0.46 13.56 15.66", "H -2.09 12.95 15.43", "H -0.62 13.05 18.15", "H -2.26 12.47 17.92", "H -2.98 14.78 17.20", "H -1.33 15.36 17.42", "H -3.06 14.07 19.62", "H -1.41 14.64 19.85", "H -2.15 16.99 19.31", "H -3.80 16.41 19.08", "H -3.84 15.58 21.46", "H -2.20 16.18 21.70", "H -4.63 17.95 20.96", "H -2.99 18.55 21.23", "H -3.90 17.83 22.58", "O -3.32 -0.35 14.83", "C -4.15 0.59 14.79", "O -4.51 1.22 13.71", "C -4.78 1.00 16.10", "C -5.37 2.41 16.26", "C -5.67 2.67 17.74", "C -6.24 4.05 18.05", "C -6.49 4.25 19.55", "C -7.06 5.62 19.91", "C -7.28 5.80 21.42", "C -7.84 7.17 21.79", "H -5.57 0.25 16.29", "H -4.02 0.82 16.88", "H -4.66 3.17 15.88", "H -6.29 2.52 15.67", "H -4.74 2.52 18.33", "H -6.37 1.90 18.11", "H -7.19 4.19 17.49", "H -5.55 4.83 17.68", "H -7.17 3.46 19.92", "H -5.54 4.10 20.10", "H -6.38 6.42 19.55", "H -8.02 5.78 19.38", "H -7.96 5.01 21.78", "H -6.32 5.64 21.95", "H -8.82 7.34 21.30", "H -7.17 7.98 21.46", "H -7.99 7.27 22.87", "O -7.61 6.11 13.64", "C -6.70 6.82 14.21", "O -5.75 7.47 13.64", "C -6.81 6.97 15.70", "C -7.39 8.37 16.01", "C -7.63 8.58 17.50", "C -8.18 9.97 17.80", "C -8.46 10.22 19.28", "C -9.01 11.61 19.57", "C -9.29 11.86 21.05", "C -9.86 13.26 21.30", "H -7.47 6.18 16.09", "H -5.81 6.86 16.14", "H -6.71 9.13 15.61", "H -8.34 8.50 15.47", "H -6.68 8.43 18.06", "H -8.32 7.81 17.88", "H -9.11 10.11 17.21", "H -7.48 10.73 17.41", "H -9.16 9.45 19.66", "H -7.52 10.07 19.85", "H -8.30 12.37 19.19", "H -9.94 11.76 18.99", "H -10.00 11.10 21.42", "H -8.36 11.72 21.62", "H -10.80 13.41 20.74", "H -9.16 14.04 20.96", "H -10.07 13.43 22.37", "H -1.75 7.33 13.74", "H -0.32 0.76 13.85", "H -5.47 2.66 13.52"]}, "run_times": ["rev-vdW-DF2 relaxation of a molecule in VASP, with the learned potential PET-MAD-S choosing the steps, 2 runs (29 atoms): 282 to 550 s each on 32 vCPUs (AMD EPYC, Intel Xeon).", "single points of a molecule in VASP, in rev-vdW-DF2, optB88-vdW, BEEF-vdW (29 atoms): 417 s on 32 vCPUs (AMD EPYC).", "single points of a molecule in VASP, in r²SCAN+rVV10 (29 atoms): 352 s on 32 vCPUs (AMD EPYC).", "search over packings with the learned potential PET-MAD-S and D3, 12 runs (94 to 183 atoms): 635 to 2,383 s each on 32 vCPUs (AMD EPYC, Intel Xeon).", "rev-vdW-DF2 relaxation in VASP, with the learned potential PET-MAD-S choosing the steps, 19 runs (72 to 183 atoms): 453 to 3,231 s each on 32 vCPUs (AMD EPYC, Intel Xeon).", "single points in VASP, in rev-vdW-DF2, optB88-vdW, BEEF-vdW, 5 runs (72 to 183 atoms): 861 to 1,895 s each on 32 vCPUs (AMD EPYC, Intel Xeon).", "single points in VASP, in r²SCAN+rVV10, 6 runs (48 to 183 atoms): 622 to 2,386 s each on 32 vCPUs (AMD EPYC, Intel Xeon).", "single points in VASP, in rev-vdW-DF2, with spin, 3 runs (77 to 183 atoms): 840 to 1,902 s each on 32 vCPUs (AMD EPYC, Intel Xeon).", "search over packings with the learned potential PET-MAD-S and D3, 6 runs (59 to 77 atoms): 228 to 517 s each on 16 vCPUs (AMD EPYC, Intel Xeon).", "rev-vdW-DF2 relaxation in VASP, with the learned potential PET-MAD-S choosing the steps, 3 runs (48 atoms): 533 to 705 s each on 16 vCPUs (AMD EPYC, Intel Xeon).", "single points in VASP, in rev-vdW-DF2, optB88-vdW, BEEF-vdW (48 atoms): 772 s on 16 vCPUs (AMD EPYC)."]}